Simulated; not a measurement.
{"formula": "Ba5Bi2O9(O2)", "space_group": "C2", "property": "surface energy and band edges", "of": {"face": "(0 2 1)", "terminations": ["O, with Ba at 0.13 Å, O at 0.26 Å and 2 O at 0.38 Å beneath it as cut", "Ba, with Ba2O5 at 0.26 Å beneath it as cut"]}, "method": {"name": "r²SCAN on a slab", "program": "dft"}, "notes": ["The slab's two sides differ, so its energy and stress are their means, and any pair of numbers is in the order of the terminations.", "The slab is bare and stoichiometric. A learned potential (PET-OMat) chose its cut and starting positions, from which r²SCAN relaxed it, with its middle held.", "The values leave out spin–orbit coupling.", "The remaining notes are on the crystal's structure and ground state.", "The gap in r²SCAN is typically 20 to 30% too narrow, by our tests."], "caution": "Some of these results are doubtful; see the notes after them.", "values": {"mean_surface_energy_J_per_m2": null, "ionisation_energy_eV": null, "electron_affinity_eV": null}, "structure": {"cell": {"a": 6.207, "b": 10.704, "c": 18.753, "beta": 93.01}, "sites": [["Ba", "2a", 0, 0, 0], ["Ba", "2b", 0, 0.3179, 0.5], ["Ba", "4c", 0.002, 0.6572, 0.617], ["Ba", "4c", 0.0019, 0.6565, 0.1172], ["Ba", "4c", 0.0081, 0.3168, 0.727], ["Ba", "4c", 0.0135, 0.9897, 0.2267], ["Bi", "4c", 0.0183, 0.3265, 0.9196], ["Bi", "4c", 0.0157, 0.9897, 0.4196], ["O", "2a", 0, 0.478, 0], ["O", "2b", 0, 0.8367, 0.5], ["O", "4c", 0.039, 0.1608, 0.3733], ["O", "4c", 0.0454, 0.1582, 0.8701], ["O", "4c", 0.0886, 0.7074, 0.2512], ["O", "4c", 0.1194, 0.6368, 0.7516], ["O", "4c", 0.1925, 0.4107, 0.1524], ["O", "4c", 0.206, 0.9146, 0.652], ["O", "4c", 0.2189, 0.4135, 0.6236], ["O", "4c", 0.2127, 0.9045, 0.1204], ["O", "4c", 0.2255, 0.0591, 0.5104], ["O", "4c", 0.2237, 0.2547, 0.0118]], "relaxed_in": "r²SCAN", "starting_structure": "a guess, made by putting other elements into another crystal's structure, and relaxing or resizing it with learned potentials", "slab": {"atoms": 144, "thickness_A": 20.6, "surface_cell": {"a": 6.21, "b": 19.59, "gamma": 83.8}}}, "ground_state": {"method": "r²SCAN", "program": "dft", "energy_above_hull_meV_per_atom": 5, "magnetic_order": "none"}, "notes_on_the_results": {"notes": ["More than 3.5 Å below the face, neighbouring atoms move 0.5 Å against each other as the slab relaxes, so it may no longer be a piece of this crystal. So its figures are unreliable, and none is given as a value.", "The cut breaks 24.8 Ba–O (2.51 to 3.26 Å) and 0.8 O–O (1.50 Å) bonds per nm², besides 1.7 Ba–O (3.52 to 3.57 Å) contacts, for the two new faces together."], "on_the_method": {"known_error": "None applies, since it gives no value."}}, "run_times": {"this_property": ["The learned potential PET-OMat, first guess at the structure, which DFT may not use (36 atoms): 15 s on 4 vCPUs (AMD EPYC).", "The learned potential PET-OMat, screening and relaxations of candidate slabs, 5 runs: from 2.3 min (at most 128 atoms, 1 face) to 9.2 min (at most 128 atoms, 12 faces) on 16 vCPUs, summing to 24 min.", "r²SCAN single point, 27 runs: from 22 s (72 atoms, 4 k-points, cell with vacuum) to 18 min (144 atoms, 54 k-points, cell with vacuum) on 16 vCPUs, summing to 2.2 h.", "r²SCAN relaxation in a fixed cell, 5 runs (cell with vacuum): from 70 s (72 atoms, 6 k-points, 7 steps) to 10 min (144 atoms, 12 k-points, 9 steps) on 16 vCPUs (AMD EPYC), summing to 22 min.", "r²SCAN single point with band energies, 2 runs: 17 s (36 atoms, 30 k-points, bands at 1 k-point) and 6.6 min (144 atoms, 8 k-points, bands at 17 k-points, cell with vacuum) on 16 vCPUs (AMD EPYC).", "r²SCAN single point with band energies (36 atoms, 12 k-points, bands at 1 k-point): 29 s on 4 vCPUs (AMD EPYC).", "HSE06 single point (36 atoms, 30 k-points): 55 s on 32 vCPUs (AMD EPYC).", "HSE06 single point (72 atoms, 4 k-points, cell with vacuum): 2.3 min on 16 vCPUs (AMD EPYC).", "Together these used 51 vCPU-hours.", "These runs were for 7 cuts of its faces together."]}}